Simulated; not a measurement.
{"formula": "Cs2Ge4O9", "space_group": "P6_3/m", "property": "Bader charges", "method": {"name": "r²SCAN, with Bader's analysis of the density", "program": "our DFT code", "known_error": "In our tests on over 100 crystals, our DFT code's and VASP's mean charges of an element differed by 0.01 e in the median, and by about 0.3 e at most, in perchlorates, where our DFT code's match a calculation with all the electrons."}, "notes": ["Sites are numbered by element in the order of the structure's list, and are given only where an element's atoms differ by 0.05 e or more.", "A Bader charge is not an oxidation state: in a salt it's usually smaller, and in an alloy it also counts how the atoms share the space.", "Our own script averages the atoms' charges, and gives any maximum of the density on a bond between two like atoms of a non-metal or metalloid to those atoms.", "The remaining notes are on the crystal's structure and ground state.", "The gap in r²SCAN is typically 20 to 30% too narrow, by our tests."], "structure": {"cell": {"a": 7.143, "c": 10.168}, "sites": [["Cs", "4f", "1/3", "2/3", 0.0572], ["Ge", "2b", 0, 0, 0], ["Ge", "6h", 0.3632, 0.142, 0.25], ["O", "6h", 0.4983, 0.4281, 0.25], ["O", "12i", 0.0285, 0.7959, 0.604]], "relaxed_in": "r²SCAN", "starting_structure": "a guess, made by putting other elements into another crystal's structure, and relaxing or resizing it with learned potentials"}, "values": {"mean_charges_e": {"Cs": 0.88, "Ge": 2.52, "O": -1.32}, "charges_of_unlike_sites_e": {"Ge1": 2.65, "Ge2": 2.48}, "mean_basin_volumes_Å3": {"Cs": 31.3, "Ge": 7.4, "O": 14.7}}, "ground_state": {"method": "r²SCAN", "program": "our DFT code", "energy_above_hull_meV_per_atom": 0, "magnetic_order": "none"}, "run_times": {"this_property": ["Our DFT code, r²SCAN single point with Bader charges (30 atoms, 108 k-points): 13 s on 16 vCPUs (Intel Xeon)."]}}